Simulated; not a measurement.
{"material": "amorphous Mg₅₉Si₄₁ oxynitride with 12% N", "family": "silicate, aluminate and oxynitride glasses", "design": {"Al": 0, "Mg": 59, "Sr": 0, "La": 0, "Y": 0, "Sc": 0, "Ta": 0, "Ti": 0, "nitrogen": 12}, "nominal_atomic_percent": {"Mg": 25.32, "Si": 17.59, "O": 50.23, "N": 6.85}, "method": "One small cell of this glass, which a learned potential quenched from the melt. r²SCAN in the DFT code relaxed the atoms without spin, in a cell whose volume the potential had set, and HSE06 was run on the result. A gap lies between a cell's highest filled and lowest empty levels at Γ, so tail and defect states count. The formation energy is from the elements' crystals and O₂ and N₂ molecules, with no correction. The quench is many orders of magnitude faster than any real melt's, and the glass has no hydrogen or pores, so a deposited film may be denser or lighter. This composition may crystallise, unmix or lose nitrogen when it is really melted.", "check_against_measurements": "None of these values has been checked against measurements.", "atoms_in_the_cell": {"Mg": 20, "N": 6, "O": 39, "Si": 14}, "shows_crystalline_order": false, "formation_energy_ev_per_atom": -2.651, "r2scan_gap_ev": 3.401, "hse06_gap_ev": 4.334, "relaxation": {"converged": true, "steps": 5, "energy_change_ev": -0.078, "largest_force_left_ev_per_angstrom": 0.034}, "structure_from_the_learned_potential": {"cubic_cell_side_angstrom": 9.814, "positions_angstrom": {"Mg": [[7.638, 8.18, 0.545], [5.599, 3.671, 7.587], [2.794, 7.599, 2.867], [0.74, 6.613, 9.101], [3.287, 6.384, 6.501], [2.57, 2.199, 2.701], [6.039, 6.978, 2.708], [9.083, 2.024, 1.456], [3.6, 1.123, 7.905], [7.176, 4.371, 0.683], [4.079, 5.148, 4.164], [4.113, 7.621, 9.256], [0.725, 6.896, 4.586], [7.664, 4.64, 4.934], [2.839, 4.022, 8.663], [7.148, 9.779, 3.225], [8.527, 8.869, 5.685], [4.347, 9.433, 5.386], [2.687, 2.97, 5.907], [7.33, 1.685, 5.949]], "N": [[6.183, 7.491, 8.713], [6.942, 2.268, 0.682], [2.429, 4.006, 1.57], [9.067, 0.446, 4.217], [4.313, 1.309, 1.663], [9.209, 4.052, 1.582]], "O": [[6.123, 3.458, 5.613], [6.05, 1.205, 4.346], [4.023, 9.065, 3.497], [2.247, 7.353, 7.963], [4.882, 7.524, 5.993], [1.427, 2.291, 4.629], [9.559, 1.294, 6.583], [2.57, 6.322, 4.654], [3.604, 4.462, 6.858], [9.065, 5.769, 3.87], [8.701, 6.937, 8.819], [1.036, 4.69, 9.155], [1.884, 2.253, 7.851], [6.006, 5.791, 4.348], [7.355, 9.787, 9.118], [7.588, 6.242, 1.673], [8.665, 9.36, 1.819], [6.892, 9.432, 6.64], [4.729, 9.517, 8.367], [0.929, 9.607, 8.325], [3.726, 5.644, 9.622], [3.95, 3.189, 4.056], [4.246, 1.677, 6.099], [0.584, 6.2, 1.44], [7.368, 6.363, 6.466], [7.077, 8.076, 4.399], [4.46, 2.659, 9.046], [4.178, 6.086, 2.406], [6.895, 4.868, 8.601], [5.173, 3.974, 1.343], [0.368, 7.981, 6.216], [8.644, 2.983, 4.985], [0.979, 8.333, 3.224], [2.679, 9.477, 6.415], [0.902, 1.111, 2.16], [6.001, 8.803, 1.848], [6.984, 2.21, 7.752], [9.255, 1.796, 9.167], [3.47, 8.467, 1.088]], "Si": [[0.943, 4.543, 0.962], [9.749, 1.828, 4.955], [1.555, 8.621, 7.137], [5.191, 2.379, 0.733], [7.563, 1.599, 9.092], [6.242, 9.055, 8.092], [6.288, 7.04, 5.385], [9.014, 5.628, 2.258], [3.825, 4.956, 1.266], [0.54, 1.348, 8.011], [7.31, 6.377, 8.185], [0.121, 9.645, 2.84], [4.448, 9.469, 1.938], [5.107, 2.408, 4.891]]}}, "structure_relaxed_by_dft": {"cubic_cell_side_angstrom": 9.814, "positions_angstrom": {"Mg": [[7.645, 8.197, 0.53], [5.578, 3.683, 7.608], [2.791, 7.608, 2.849], [0.737, 6.616, 9.111], [3.287, 6.35, 6.497], [2.577, 2.21, 2.692], [6.049, 6.98, 2.691], [9.099, 2.006, 1.458], [3.61, 1.129, 7.912], [7.223, 4.35, 0.655], [4.062, 5.148, 4.103], [4.11, 7.639, 9.251], [0.736, 6.904, 4.58], [7.649, 4.654, 4.98], [2.835, 3.994, 8.686], [7.15, 9.793, 3.199], [8.512, 8.889, 5.657], [4.284, 9.417, 5.4], [2.694, 2.961, 5.904], [7.333, 1.701, 5.966]], "N": [[6.176, 7.489, 8.725], [6.952, 2.249, 0.691], [2.457, 4.02, 1.574], [9.061, 0.483, 4.189], [4.309, 1.311, 1.672], [9.251, 4.037, 1.608]], "O": [[6.103, 3.47, 5.645], [6.098, 1.268, 4.314], [4.015, 9.062, 3.499], [2.223, 7.34, 7.939], [4.869, 7.523, 6.001], [1.426, 2.3, 4.636], [9.554, 1.271, 6.59], [2.571, 6.312, 4.65], [3.588, 4.444, 6.888], [9.066, 5.782, 3.881], [8.701, 6.925, 8.821], [1.051, 4.702, 9.18], [1.883, 2.206, 7.874], [5.986, 5.794, 4.346], [7.357, 9.78, 9.099], [7.604, 6.215, 1.67], [8.683, 9.355, 1.811], [6.883, 9.441, 6.627], [4.723, 9.509, 8.345], [0.881, 9.563, 8.342], [3.746, 5.644, 9.6], [3.951, 3.193, 4.077], [4.259, 1.65, 6.079], [0.595, 6.209, 1.457], [7.352, 6.368, 6.461], [7.056, 8.076, 4.383], [4.478, 2.666, 9.056], [4.192, 6.107, 2.371], [6.904, 4.869, 8.592], [5.201, 3.984, 1.346], [0.341, 7.984, 6.2], [8.647, 3.01, 5.04], [0.988, 8.34, 3.235], [2.626, 9.484, 6.421], [0.933, 1.098, 2.144], [5.998, 8.807, 1.836], [6.967, 2.205, 7.763], [9.252, 1.79, 9.174], [3.464, 8.473, 1.088]], "Si": [[0.971, 4.558, 0.982], [9.748, 1.839, 4.972], [1.52, 8.612, 7.137], [5.198, 2.378, 0.751], [7.56, 1.592, 9.09], [6.237, 9.05, 8.076], [6.269, 7.047, 5.376], [9.025, 5.617, 2.273], [3.847, 4.967, 1.244], [0.529, 1.316, 8.019], [7.306, 6.38, 8.188], [0.137, 9.652, 2.831], [4.445, 9.47, 1.944], [5.118, 2.413, 4.892]]}}, "run_times": ["a learned potential's quench at 7 K/ps in LAMMPS, 4 melts to a run, 4 runs (399 to 403 atoms): 3,781 to 5,409 s each on 4 vCPUs (AMD EPYC).", "a learned potential's quench of 6 small cells in LAMMPS (79 atoms): 324 s on 4 vCPUs (AMD EPYC).", "r²SCAN relaxation, 6 runs (77 to 84 atoms): 18 to 43 s each on 16 vCPUs (AMD EPYC, Intel Xeon).", "r²SCAN single point, 6 runs (77 to 84 atoms): 7 to 10 s each on 16 vCPUs (AMD EPYC, Intel Xeon).", "HSE06 single point, 6 runs (77 to 84 atoms): 13 to 25 s each on 16 vCPUs (AMD EPYC)."]}